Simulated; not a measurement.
{"subject": "a clean grain boundary", "material": "CuAl2 (θ phase)", "boundary": "(312) twin boundary", "method": "Plane-wave PAW DFT in our DFT code, at 0 K, without vibrations or spin–orbit coupling. The cell is a periodic bicrystal of 96 atoms, with two equivalent boundaries about 12 Å apart. r²SCAN relaxed its atoms (to 0.01 eV/Å, from a shaken start in place of the program's test for saddles) and its third vector, with the other two held at r²SCAN's bulk lattice. The boundary's energy is the bicrystal's excess over the perfect crystal, on the same k-points in the plane. The work of separation is the energy to part one boundary into two faces in the same repeat, so it has no plastic work and no larger reconstruction. The faces are as the cut leaves them, and may keep part of the boundary. r²SCAN relaxed the faces on a coarser mesh, and their energy is on the bicrystal's. The values in PBEsol and RPBE are single points on r²SCAN's structures, scaled evenly to each method's own bulk volume. The bicrystal's mesh has 60 k-points, a Gaussian smearing of 0.15 eV is extrapolated to none, and the smooth cutoff's middle is 450 eV in r²SCAN, 450 eV in PBEsol and 450 eV in RPBE. The search for lower electronic states was on for these energies.", "search": "Potentials only proposed the structures. 7,048 trials, many with annealing, varied the grains' slide and the boundary's number of atoms, in repeats of up to 2 coincidence cells, at the crystal's own composition. Most ran on the learned potential NEP89, and the learned potential PET-MAD ranked the best. The first two searches, which were independent, did not end on the same energy. r²SCAN relaxed 4 candidates, and this is the lowest that ended soundly, or the simplest within 0.003 J/m² plus 0.7% of it. The cut is the weakest that the potential found among 94 flat and wavy ones, with the two weakest compared in r²SCAN.", "lab_check": "Our energies of conducting compounds' boundaries have no lab check, as we found no usable measurement.", "our_tests": "These are of samples from all our crystals. Of 62 boundaries searched again, about three times as long and from other seeds, 4 fell by 3 to 5% in energy and no other by over 1%. In 30, grains 1.7 times as thick changed the energy by 1.3% on average (at most 6.5%), and the excess volume by 0.03 Å (10% of its mean). Relaxing 13 again, with no symmetry and the program's own tolerances and test for saddles, left 12 within 0.5%, while one grain of the other transformed. On six, VASP's r²SCAN was within 3% of our DFT code's in the work of separation, and in the energy within 4%, or 0.003 J/m² for a twin of 0.02.", "doubts": ["Its work of separation is an upper bound, as a larger repeat or a further search may find a weaker cut."], "geometry": {"relation": "The upper grain is the lower one turned by 180° about the boundary's normal.", "disorientation_deg": 84, "lower_grain's_directions": {"x": "[1-1-1]"}, "r²SCAN_lattice_constants_A": [6.001, 6.001, 4.8], "in_series": ["twins by 180° about the boundary's normal"]}, "boundary_energy_J_m2": {"r²SCAN": 0.326, "PBEsol": 0.338, "RPBE": 0.289}, "work_of_separation_J_m2": {"r²SCAN": 2.34, "PBEsol": 2.54, "RPBE": 1.88}, "agreement": "The methods agree on the sign of the boundary's energy, and span 15% of r²SCAN's value. The methods agree on the sign of the work of separation, and span 28% of r²SCAN's value.", "r²SCAN_form": {"about": "A bond joins unlike atoms within 3.2 Å, so any between like atoms go uncounted. An atom is disturbed if its nearest shells, of twelve or more atoms, lie, as a root mean square, over a tenth of the shortest bond from their places in either grain. A hole's radius is the distance from its middle to the nearest nucleus. Counts are for one boundary.", "excess_volume_A3_per_A2": -0.02, "repeat_in_coincidence_cells": 1, "repeat's_area_A2": 58.1, "the_boundary's_plane_is": "a glide plane", "disturbed_atoms_per_nm2": 41.3, "net_bonds_missing_per_nm2": 6.9, "bonds_cut_in_separation_per_nm2": 20.7, "shortest_distances_A": {"bicrystal": {"Al–Al": 2.64, "Al–Cu": 2.43, "Cu–Cu": 2.39}, "bulk": {"Al–Al": 2.7, "Al–Cu": 2.56, "Cu–Cu": 2.4}}, "roomiest_hole's_radius_A": {"bicrystal": 1.99, "bulk": 1.85}}, "r²SCAN_sites": {"about": "The 12 most disturbed of the boundary's unlike sites, and then the bulk's.", "columns": ["element", "height_over_the_boundary_A", "in_each_repeat", "bonds", "shortest_bond_A", "mean_bond_A", "voronoi_volume_A3"], "rows": [["Al", 0.5, 2, 3, 2.49, 2.55, 15.3], ["Al", 0.57, 2, 2, 2.43, 2.73, 15.7], ["Cu", 0.01, 2, 6, 2.5, 2.54, 12.1], ["Cu", 1.46, 2, 9, 2.43, 2.58, 12.4], ["Cu", 1.46, 2, 7, 2.49, 2.57, 12.5], ["Al", 1.0, 2, 4, 2.49, 2.53, 15.2], ["Al", 1.02, 2, 4, 2.5, 2.51, 15.4], ["Al", 2.07, 2, 5, 2.54, 2.58, 15.1], ["Al", 2.35, 2, 3, 2.52, 2.56, 16.4], ["Al", 2.0, 2, 5, 2.5, 2.53, 14.9], ["Cu", 2.97, 2, 8, 2.51, 2.55, 12.0], ["Al", 2.45, 2, 4, 2.5, 2.54, 15.3], ["Cu", "bulk", null, 8, 2.56, 2.56, 12.1], ["Al", "bulk", null, 4, 2.56, 2.56, 15.6]]}, "r²SCAN_other_forms": [{"repeat_in_coincidence_cells": 2, "boundary_energy_J_m2": 0.37, "excess_volume_A3_per_A2": -0.04}, {"repeat_in_coincidence_cells": 1, "boundary_energy_J_m2": 0.398, "excess_volume_A3_per_A2": 0.01}], "r²SCAN_structure": {"about": "The relaxed bicrystal, in Cartesian Å. One boundary lies at z = 11.88, and the other at about 0.", "cell": [[4.875, 0.0, 0.0], [-0.15, 11.91, 0.0], [0.0, 0.0, 23.769]], "atoms": ["Cu 4.81 3.02 0.01", "Al 4.30 11.74 0.50", "Al 2.35 9.32 0.57", "Al 1.10 6.88 1.00", "Al 3.59 4.96 1.02", "Cu 1.21 1.43 1.46", "Cu 3.59 7.42 1.46", "Al 1.14 3.94 2.00", "Al 3.60 2.06 2.07", "Al -0.07 9.43 2.35", "Al 2.23 11.36 2.45", "Cu 4.83 0.00 2.97", "Cu 2.35 5.92 2.98", "Al 2.25 8.43 3.40", "Al 4.78 6.46 3.51", "Al 3.59 3.91 3.98", "Al 1.23 1.94 4.01", "Cu 3.51 10.40 4.42", "Cu 1.16 4.44 4.49", "Al 3.59 1.01 4.95", "Al 1.06 10.96 4.99", "Al 4.76 8.40 5.37", "Al 2.41 6.43 5.46", "Cu 2.32 8.94 5.89", "Cu -0.03 2.97 5.99", "Al 4.75 5.48 6.42", "Al 2.40 3.51 6.52", "Al 1.23 0.95 6.90", "Al 3.58 10.90 6.94", "Cu 1.13 7.47 7.40", "Cu 3.65 1.51 7.47", "Al 1.06 9.97 7.88", "Al 3.57 8.00 7.90", "Al 2.38 5.45 8.38", "Al 0.03 3.48 8.49", "Cu -0.06 5.99 8.90", "Cu 2.33 11.91 8.91", "Al 0.06 0.55 9.44", "Al 2.36 2.48 9.53", "Al 3.56 9.85 9.81", "Al 1.15 7.97 9.89", "Cu 3.57 4.49 10.42", "Cu 1.08 10.48 10.42", "Al 3.58 6.95 10.87", "Al 1.19 5.03 10.89", "Al 4.81 2.59 11.31", "Al 2.86 0.17 11.38", "Cu 2.35 8.89 11.87", "Cu -0.09 8.89 11.90", "Al 0.43 0.17 12.39", "Al 2.37 2.59 12.46", "Al 3.62 5.03 12.88", "Al 1.14 6.95 12.90", "Cu 3.51 10.48 13.35", "Cu 1.14 4.49 13.35", "Al 3.59 7.97 13.88", "Al 1.13 9.85 13.96", "Al 4.80 2.48 14.24", "Al 2.50 0.55 14.33", "Cu -0.10 11.91 14.86", "Cu 2.38 5.99 14.87", "Al 2.47 3.48 15.28", "Al -0.05 5.45 15.39", "Al 1.14 8.00 15.87", "Al 3.50 9.97 15.89", "Cu 1.21 1.51 16.30", "Cu 3.57 7.47 16.37", "Al 1.14 10.90 16.83", "Al 3.66 0.95 16.87", "Al -0.04 3.51 17.25", "Al 2.32 5.48 17.35", "Cu 2.41 2.97 17.78", "Cu 4.76 8.94 17.87", "Al -0.03 6.43 18.31", "Al 2.32 8.40 18.40", "Al 3.50 10.96 18.78", "Al 1.15 1.01 18.82", "Cu 3.59 4.44 19.28", "Cu 1.07 10.40 19.35", "Al 3.67 1.94 19.76", "Al 1.15 3.91 19.79", "Al 2.34 6.46 20.26", "Al 4.69 8.43 20.37", "Cu 4.78 5.92 20.79", "Cu 2.39 0.00 20.80", "Al 4.66 11.36 21.32", "Al 2.37 9.43 21.42", "Al 1.16 2.06 21.70", "Al 3.57 3.94 21.77", "Cu 1.15 7.42 22.31", "Cu 3.65 1.43 22.31", "Al 1.15 4.96 22.75", "Al 3.54 6.88 22.77", "Al -0.09 9.32 23.20", "Al 1.86 11.74 23.27", "Cu 2.38 3.02 23.75"]}, "run_times": ["search for the boundary's low forms, on the learned potential NEP89 (in LAMMPS) and the learned potential PET-MAD, 6 runs: 1,022 to 1,444 s each on 16 vCPUs (AMD EPYC, Intel Xeon).", "r²SCAN relaxation of the bulk, in our DFT code (6 atoms): 121 s on 16 vCPUs (AMD EPYC).", "r²SCAN relaxation of one form of the boundary, with single points of it and of the perfect crystal, in our DFT code, 3 runs (96 atoms): 178 to 555 s each on 16 vCPUs (AMD EPYC, Intel Xeon).", "r²SCAN relaxation of one form of the boundary, with single points of it and of the perfect crystal, in our DFT code (216 atoms): 633 s on 32 vCPUs (Intel Xeon).", "r²SCAN single points of the bicrystal and the perfect crystal, in our DFT code, 2 runs (96 atoms): 491 to 638 s each on 16 vCPUs (AMD EPYC).", "search for the weakest cut, on the learned potential PET-MAD (96 atoms): 126 s on 16 vCPUs (AMD EPYC).", "r²SCAN relaxation and single point of the cleaved cell, in our DFT code, 2 runs (96 atoms): 441 to 463 s each on 32 vCPUs (AMD EPYC, Intel Xeon).", "PBEsol relaxation of the bulk, in our DFT code (6 atoms): 106 s on 16 vCPUs (AMD EPYC).", "PBEsol single points of the bicrystal and the perfect crystal, in our DFT code (96 atoms): 245 s on 16 vCPUs (AMD EPYC).", "PBEsol single point of the cleaved cell, in our DFT code (96 atoms): 235 s on 32 vCPUs (Intel Xeon).", "RPBE relaxation of the bulk, in our DFT code (6 atoms): 94 s on 16 vCPUs (AMD EPYC).", "RPBE single points of the bicrystal and the perfect crystal, in our DFT code (96 atoms): 273 s on 16 vCPUs (AMD EPYC).", "RPBE single point of the cleaved cell, in our DFT code (96 atoms): 289 s on 32 vCPUs (Intel Xeon).", "r²SCAN single points of the bicrystal and the perfect crystal, in our DFT code (216 atoms): 1,126 s on 32 vCPUs (AMD EPYC)."]}